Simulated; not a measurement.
{"formula": "GaGeI3", "space_group": "Cmcm", "property": "orbital make-up of the electronic states", "method": {"name": "r²SCAN+rVV10, with Löwdin's projections of the states", "program": "our DFT code", "known_error": "In our tests on 61 crystals, our DFT code and VASP agreed within 0.05 eV on a centre and 1 point on a share nine times in ten, but another choice of orbitals often changes a share by 10 to 60% of itself, and typically moves a centre by 0.1 eV, or by 0.3 for an early metal's d and 0.7 for a metal's p."}, "notes": ["Our DFT code projects the states on free atoms' orbitals, made orthogonal by Löwdin's method, and our own script averages over energy, so counts and shares are approximate.", "A shell's centre is the mean energy of the middle 80% of its filled states, over all its element's atoms, and its marks are the means around their 10% and 90% points. Its count includes its share of the bonds, so a formally empty shell has one too.", "Energies are from the valence-band top, and states are counted down to −17 eV. A shell may have gaps between its marks, so its centre is a mean and needn't be a level. Weight in a distant band can pull a mark far out, and the centre too.", "The shares of the highest filled and the lowest empty state are means over any states that are degenerate with them. Those within 0.3 eV can differ, since a flatter band nearby can outweigh that state.", "The rest of the states lies in shells that aren't named, such as most elements' outer s, or in no orbital, as between the atoms.", "These states are calculated without spin–orbit coupling, which would split I 5p.", "The remaining notes are on the crystal's structure and ground state.", "The gap of a halide in r²SCAN+rVV10 is typically 25 to 35% too narrow, by our tests."], "caution": "The crystal's structure or ground state is in some doubt; see the notes after the results.", "values": {"filled_shells": {"Ga 4s": {"electrons_per_atom": 2.0, "centre_eV": -3.71, "lower_mark_eV": -5.2, "upper_mark_eV": -0.5}, "Ga 4p": {"electrons_per_atom": 1.1, "centre_eV": null, "lower_mark_eV": null, "upper_mark_eV": -1.3}, "Ge 4s": {"electrons_per_atom": 2.0, "centre_eV": -6.76, "lower_mark_eV": -9.9, "upper_mark_eV": -0.6}, "Ge 4p": {"electrons_per_atom": 1.9, "centre_eV": null, "lower_mark_eV": null, "upper_mark_eV": -1.8}, "I 5p": {"electrons_per_atom": 5.1, "centre_eV": -2.14, "lower_mark_eV": -4.4, "upper_mark_eV": -0.7}}, "shares_within_0.3_eV_of_the_valence_band_top_percent": {"I 5p": 73, "Ge 4s": 15, "Ga 4s": 10, "Ge 4p": 1, "Ga 4p": 1, "the rest": 1}, "shares_within_0.3_eV_of_the_conduction_band_bottom_percent": {"Ge 4p": 62, "Ga 4p": 14, "I 5p": 10, "Ga 4s": 1, "the rest": 13}, "shares_of_the_highest_filled_state_percent": {"I 5p": 75, "Ge 4s": 24, "Ga 4p": 1, "the rest": 1}, "shares_of_the_lowest_empty_state_percent": {"Ge 4p": 59, "Ga 4p": 21, "I 5p": 4, "the rest": 16}}, "structure": {"cell": {"a": 4.308, "b": 14.09, "c": 11.082}, "sites": [["Ga", "4c", 0, 0.2539, 0.25], ["Ge", "4a", 0, 0, 0], ["I", "4c", 0, 0.9221, 0.25], ["I", "8f", 0, 0.3605, 0.5606]], "relaxed_in": "r²SCAN+rVV10", "starting_structure": "a guess, made by putting other elements into a known structure and scaling its cell"}, "ground_state": {"method": "r²SCAN+rVV10", "program": "our DFT code", "energy_above_hull_meV_per_atom": 155, "magnetic_order": "none"}, "notes_on_the_results": {"notes": ["Part of Ga 4p lies far down, among the s bands, which pull its lower mark down to −12.6 eV, and can pull its centre too, which comes out at −3.98 eV, so neither is given as a value.", "Part of Ge 4p lies far down, among the s bands, which pull its lower mark down to −11.3 eV, and can pull its centre too, which comes out at −3.93 eV, so neither is given as a value.", "The remaining notes are on the crystal's structure and ground state.", "Another structure of this formula, one built by analogy in space group Pnma, lies 7 meV per atom below the crystal."]}, "run_times": {"this_property": ["Our DFT code, r²SCAN+rVV10 single point with density of states (10 atoms, 108 k-points, 980-point k-mesh for the density of states): 38 s on 16 vCPUs (Intel Xeon)."]}}